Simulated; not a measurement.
{"series": "Ordered monolayers: R–OH → RO* + ½ H₂; bare Cu(111); 3.64 molecules per nm²", "what_changes": "the tail", "about": "These values are gathered from the members' own records, and the series may have further members that aren't given here. A pair of members is compared in the methods that have both. The methods disagree on it if two put it in opposite orders, each by more than any stated margin, and it's otherwise too close to tell if one is within that margin. Signs are counted likewise. A percentage is null where the mean size is within the margin. Agreement between methods doesn't show that they're right.", "quantities": [{"quantity": "the energy of the equation, per molecule, in eV", "methods_and_checks": ["Plane-wave PAW DFT in VASP 6.6.1, at 0 K with no vibrations. rev-vdW-DF2 relaxed the structures, and r²SCAN+rVV10, optB88-vdW and BEEF-vdW are single points on those. These calculations missed our marks against measured monolayers, as their changes of work function are off by 69 to 87%, mostly too negative, and their energies are unchecked. A second, harder search of 55 random layers found a packing over 0.1 eV lower for 3 of them, by up to 0.3 eV (16%). It moved their changes of work function, which depend strongly on the packing, by about 0.14 eV (12%) on average, and by up to 1.6 eV."], "members": [{"member": "R = butyl", "rev-vdW-DF2": -0.52, "r²SCAN+rVV10": -0.72, "optB88-vdW": -0.68, "BEEF-vdW": -0.2}, {"member": "R = phenyl", "rev-vdW-DF2": -0.47, "r²SCAN+rVV10": -0.71, "optB88-vdW": -0.65, "BEEF-vdW": -0.11}, {"member": "R = octyl", "rev-vdW-DF2": -0.85, "r²SCAN+rVV10": -1.05, "optB88-vdW": -1.14, "BEEF-vdW": -0.51}, {"member": "R = 1H,1H,2H,2H-perfluorodecyl", "rev-vdW-DF2": -0.84, "r²SCAN+rVV10": -1.25, "optB88-vdW": -1.39, "BEEF-vdW": -0.78}, {"member": "R = dodecyl", "rev-vdW-DF2": -1.18, "r²SCAN+rVV10": -1.39, "optB88-vdW": -1.6, "BEEF-vdW": -0.81}, {"member": "R = octadecyl", "rev-vdW-DF2": -1.68, "r²SCAN+rVV10": -1.88, "optB88-vdW": -2.3, "BEEF-vdW": -1.28}], "agreement": {"margin": 0.1, "all methods": {"on_each_member's_sign": {"agree": 6, "disagree": 0}, "on_each_pair's_order": {"agree": 12, "disagree": 0, "too_close_to_tell": 3}}, "r²SCAN+rVV10 against rev-vdW-DF2": {"on_each_member's_sign": {"agree": 6, "disagree": 0}, "on_each_pair's_order": {"agree": 13, "disagree": 0, "too_close_to_tell": 2}, "mean_difference": -0.243, "mean_absolute_difference_as_percent_of_the_mean_size": 26.4, "mean_absolute_difference_in_changes_between_members_as_percent_of_their_mean_size": 14.7}, "optB88-vdW against rev-vdW-DF2": {"on_each_member's_sign": {"agree": 6, "disagree": 0}, "on_each_pair's_order": {"agree": 13, "disagree": 0, "too_close_to_tell": 2}, "mean_difference": -0.37, "mean_absolute_difference_as_percent_of_the_mean_size": 40.1, "mean_absolute_difference_in_changes_between_members_as_percent_of_their_mean_size": 44.0}, "BEEF-vdW against rev-vdW-DF2": {"on_each_member's_sign": {"agree": 6, "disagree": 0}, "on_each_pair's_order": {"agree": 12, "disagree": 0, "too_close_to_tell": 3}, "mean_difference": 0.308, "mean_absolute_difference_as_percent_of_the_mean_size": 33.4, "mean_absolute_difference_in_changes_between_members_as_percent_of_their_mean_size": 23.3}}}, {"quantity": "the change of work function, in eV", "methods_and_checks": ["Plane-wave PAW DFT in VASP 6.6.1, at 0 K with no vibrations. rev-vdW-DF2 relaxed the structures, and r²SCAN+rVV10, optB88-vdW and BEEF-vdW are single points on those. These calculations missed our marks against measured monolayers, as their changes of work function are off by 69 to 87%, mostly too negative, and their energies are unchecked. A second, harder search of 55 random layers found a packing over 0.1 eV lower for 3 of them, by up to 0.3 eV (16%). It moved their changes of work function, which depend strongly on the packing, by about 0.14 eV (12%) on average, and by up to 1.6 eV."], "members": [{"member": "R = butyl", "rev-vdW-DF2": -1.5, "r²SCAN+rVV10": -1.54, "optB88-vdW": -1.45, "BEEF-vdW": -1.36}, {"member": "R = phenyl", "rev-vdW-DF2": -0.56, "r²SCAN+rVV10": -0.57, "optB88-vdW": -0.52, "BEEF-vdW": -0.38}, {"member": "R = octyl", "rev-vdW-DF2": -1.51, "r²SCAN+rVV10": -1.55, "optB88-vdW": -1.44, "BEEF-vdW": -1.38}, {"member": "R = 1H,1H,2H,2H-perfluorodecyl", "rev-vdW-DF2": 0.73, "r²SCAN+rVV10": 0.72, "optB88-vdW": 0.78, "BEEF-vdW": 0.89}, {"member": "R = dodecyl", "rev-vdW-DF2": -1.51, "r²SCAN+rVV10": -1.55, "optB88-vdW": -1.47, "BEEF-vdW": -1.38}, {"member": "R = octadecyl", "rev-vdW-DF2": -1.51, "r²SCAN+rVV10": -1.55, "optB88-vdW": -1.5, "BEEF-vdW": -1.38}], "agreement": {"margin": 0.3, "all methods": {"on_each_member's_sign": {"agree": 6, "disagree": 0}, "on_each_pair's_order": {"agree": 9, "disagree": 0, "too_close_to_tell": 6}}, "r²SCAN+rVV10 against rev-vdW-DF2": {"on_each_member's_sign": {"agree": 6, "disagree": 0}, "on_each_pair's_order": {"agree": 9, "disagree": 0, "too_close_to_tell": 6}, "mean_difference": -0.03, "mean_absolute_difference_as_percent_of_the_mean_size": 2.5, "mean_absolute_difference_in_changes_between_members_as_percent_of_their_mean_size": 1.7}, "optB88-vdW against rev-vdW-DF2": {"on_each_member's_sign": {"agree": 6, "disagree": 0}, "on_each_pair's_order": {"agree": 9, "disagree": 0, "too_close_to_tell": 6}, "mean_difference": 0.0433, "mean_absolute_difference_as_percent_of_the_mean_size": 3.6, "mean_absolute_difference_in_changes_between_members_as_percent_of_their_mean_size": 2.4}, "BEEF-vdW against rev-vdW-DF2": {"on_each_member's_sign": {"agree": 6, "disagree": 0}, "on_each_pair's_order": {"agree": 9, "disagree": 0, "too_close_to_tell": 6}, "mean_difference": 0.145, "mean_absolute_difference_as_percent_of_the_mean_size": 11.9, "mean_absolute_difference_in_changes_between_members_as_percent_of_their_mean_size": 2.5}}}]}